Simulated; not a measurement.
{"formula": "AuTeCl8", "space_group": "P-1", "property": "orbital make-up of the electronic states", "method": {"name": "r²SCAN+rVV10, with Löwdin's projections of the states", "program": "our DFT code", "known_error": "In our tests on 61 crystals, our DFT code and VASP agreed within 0.05 eV on a centre and 1 point on a share nine times in ten, but another choice of orbitals often changes a share by 10 to 60% of itself, and typically moves a centre by 0.1 eV, or by 0.3 for an early metal's d and 0.7 for a metal's p."}, "notes": ["Our DFT code projects the states on free atoms' orbitals, made orthogonal by Löwdin's method, and our own script averages over energy, so counts and shares are approximate.", "A shell's centre is the mean energy of the middle 80% of its filled states, over all its element's atoms, and its marks are the means around their 10% and 90% points. Its count includes its share of the bonds, so a formally empty shell has one too.", "Energies are from the valence-band top, and states are counted down to −12 eV, or −17 for Te 5s, Te 5p and Cl 3p. A shell may have gaps between its marks, so its centre is a mean and needn't be a level. Weight in a distant band can pull a mark far out, and the centre too.", "The shares of the highest filled and the lowest empty state are means over any states that are degenerate with them. Those within 0.3 eV can differ, since a flatter band nearby can outweigh that state.", "The rest of the states lies in shells that aren't named, such as most elements' outer s, or in no orbital, as between the atoms. Most metals' empty p shells aren't projected on, so their neighbours' counts and shares take in part of that weight.", "These states are calculated without spin–orbit coupling, which would split Au 5d and Te 5p."], "caution": "The crystal's structure or ground state is in some doubt; see the notes after the results.", "structure": {"cell": {"a": 7.444, "b": 8.474, "c": 9.324, "alpha": 86.26, "beta": 72.26, "gamma": 83.6}, "sites": [["Au", "2i", -0.0013, 0.391, 0.1911], ["Te", "2i", 0.3895, 0.2398, 0.7748], ["Cl", "2i", 0.0765, 0.3884, 0.662], ["Cl", "2i", 0.0804, 0.0827, 0.4364], ["Cl", "2i", 0.0748, 0.1678, 0.0467], ["Cl", "2i", 0.2909, 0.577, 0.857], ["Cl", "2i", 0.2821, 0.3496, 0.2407], ["Cl", "2i", 0.3675, 0.9831, 0.7088], ["Cl", "2i", 0.3733, 0.8261, 0.1101], ["Cl", "2i", 0.3977, 0.6908, 0.4561]], "relaxed_in": "r²SCAN+rVV10", "starting_structure": "a guess, made by putting other elements into another crystal's structure, and relaxing or resizing it with learned potentials"}, "values": {"filled_shells": {"Au 5d": {"electrons_per_atom": 9.0, "centre_eV": -3.84, "lower_mark_eV": -5.6, "upper_mark_eV": -1.2}, "Te 5s": {"electrons_per_atom": 1.9, "centre_eV": -10.88, "lower_mark_eV": -16.2, "upper_mark_eV": -1.5}, "Te 5p": {"electrons_per_atom": 2.6, "centre_eV": null, "lower_mark_eV": null, "upper_mark_eV": -3.1}, "Cl 3p": {"electrons_per_atom": 5.3, "centre_eV": -2.08, "lower_mark_eV": -4.9, "upper_mark_eV": -0.4}}, "shares_within_0.3_eV_of_the_valence_band_top_percent": {"Cl 3p": 91, "Au 5d": 4, "Te 5s": 3, "Te 5p": 1, "the rest": 1}, "shares_within_0.3_eV_of_the_conduction_band_bottom_percent": {"Cl 3p": 63, "Au 5d": 31, "Te 5p": 1, "the rest": 4}, "shares_of_the_highest_filled_state_percent": {"Cl 3p": 96, "Au 5d": 2, "Te 5s": 1, "the rest": 1}, "shares_of_the_lowest_empty_state_percent": {"Cl 3p": 62, "Au 5d": 32, "Te 5p": 1, "the rest": 5}}, "ground_state": {"method": "r²SCAN+rVV10", "program": "our DFT code", "energy_above_hull_meV_per_atom": 5, "magnetic_order": "none"}, "notes_on_the_results": {"notes": ["Part of Te 5p lies far down, among the s bands, which pull its lower mark down to −14.8 eV, and can pull its centre too, which comes out at −5.67 eV, so neither is given as a value.", "The remaining notes are on the crystal's structure and ground state.", "In our tests on crystals of molecules, so narrow a gap in r²SCAN+rVV10 was typically 25 to 40% narrower than HSE06's."]}, "run_times": {"this_property": ["Our DFT code, r²SCAN+rVV10 single point with density of states (20 atoms, 36 k-points, 392-point k-mesh for the density of states): 50 s on 16 vCPUs (AMD EPYC)."]}}